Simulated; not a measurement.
{"material": "amorphous Al₆₁Si₃₂Ti₇ oxide", "family": "silicate, aluminate and oxynitride glasses", "design": {"Al": 61, "Mg": 0, "Sr": 0, "La": 0, "Y": 0, "Sc": 0, "Ta": 0, "Ti": 7, "nitrogen": 0}, "nominal_atomic_percent": {"Al": 22.64, "Si": 11.87, "Ti": 2.6, "O": 62.89}, "method": "One small cell of this glass, which a learned potential quenched from the melt. r²SCAN in the DFT code relaxed the atoms without spin, in a cell whose volume the potential had set, and HSE06 was run on the result. A gap lies between a cell's highest filled and lowest empty levels at Γ, so tail and defect states count. The formation energy is from the elements' crystals and O₂ and N₂ molecules, with no correction. The quench is many orders of magnitude faster than any real melt's, and the glass has no hydrogen or pores, so a deposited film may be denser or lighter. This composition may crystallise or unmix when it is really melted.", "check_against_measurements": "None of these values has been checked against measurements.", "atoms_in_the_cell": {"Al": 18, "O": 49, "Si": 9, "Ti": 2}, "shows_crystalline_order": false, "formation_energy_ev_per_atom": -3.056, "r2scan_gap_ev": 3.125, "hse06_gap_ev": 4.554, "relaxation": {"converged": true, "steps": 7, "energy_change_ev": -0.09, "largest_force_left_ev_per_angstrom": 0.018}, "structure_from_the_learned_potential": {"cubic_cell_side_angstrom": 9.976, "positions_angstrom": {"Al": [[5.735, 6.258, 9.231], [2.965, 0.332, 6.865], [3.89, 8.929, 1.611], [5.209, 2.133, 6.324], [3.878, 6.709, 3.712], [0.404, 5.233, 1.503], [4.739, 4.927, 6.089], [5.148, 7.643, 6.526], [2.504, 4.137, 3.742], [3.742, 4.826, 1.053], [7.905, 7.803, 7.845], [0.273, 9.771, 8.874], [8.289, 4.744, 8.75], [3.037, 8.452, 8.909], [1.658, 3.567, 6.411], [9.299, 3.908, 3.912], [7.753, 1.567, 7.961], [6.435, 8.275, 2.756]], "O": [[4.72, 7.79, 2.662], [2.005, 4.871, 0.67], [8.821, 0.052, 5.374], [0.093, 7.375, 5.575], [2.431, 7.332, 4.381], [1.975, 9.758, 8.383], [3.956, 8.735, 7.194], [0.892, 4.467, 3.137], [9.802, 4.988, 9.589], [6.194, 4.341, 2.438], [7.9, 2.837, 3.814], [4.914, 3.646, 7.355], [9.349, 8.505, 8.195], [2.372, 8.4, 0.943], [2.976, 4.412, 5.479], [6.836, 8.452, 6.536], [7.759, 3.248, 8.181], [8.776, 5.184, 4.985], [4.14, 1.501, 7.881], [4.142, 1.062, 5.33], [9.481, 1.111, 7.774], [0.681, 8.83, 3.189], [2.471, 3.782, 8.134], [6.739, 1.146, 6.386], [5.658, 3.622, 5.105], [1.902, 1.813, 6.668], [0.669, 5.036, 6.944], [7.218, 6.793, 2.369], [4.878, 6.501, 5.157], [6.856, 0.5, 8.999], [3.613, 0.184, 2.733], [5.457, 1.933, 3.224], [0.141, 9.606, 0.647], [8.75, 4.651, 2.05], [5.328, 6.157, 7.51], [4.504, 9.127, 9.869], [4.234, 3.396, 0.059], [2.293, 6.869, 8.585], [6.496, 9.341, 1.399], [8.36, 6.104, 7.435], [6.63, 7.849, 9.115], [7.108, 5.343, 0.049], [6.585, 9.256, 4.177], [4.473, 6.206, 0.348], [2.87, 2.505, 3.476], [0.278, 2.876, 5.231], [0.264, 6.958, 1.453], [3.6, 5.187, 2.834], [1.531, 9.607, 5.581]], "Si": [[6.172, 9.313, 9.827], [0.811, 8.454, 1.57], [9.503, 5.954, 6.153], [3.909, 3.013, 8.518], [3.983, 1.389, 3.681], [1.166, 8.262, 4.656], [7.257, 9.751, 5.515], [7.314, 5.333, 1.758], [6.363, 3.204, 3.634]], "Ti": [[1.524, 5.322, 8.85], [0.269, 1.122, 5.975]]}}, "structure_relaxed_by_dft": {"cubic_cell_side_angstrom": 9.976, "positions_angstrom": {"Al": [[5.751, 6.261, 9.249], [2.951, 0.323, 6.867], [3.878, 8.939, 1.632], [5.202, 2.134, 6.32], [3.887, 6.711, 3.704], [0.4, 5.242, 1.512], [4.738, 4.911, 6.082], [5.145, 7.635, 6.532], [2.492, 4.126, 3.757], [3.745, 4.81, 1.065], [7.915, 7.814, 7.847], [0.264, 9.77, 8.869], [8.315, 4.75, 8.744], [3.017, 8.454, 8.956], [1.648, 3.563, 6.433], [9.286, 3.898, 3.906], [7.758, 1.577, 7.955], [6.454, 8.294, 2.737]], "O": [[4.74, 7.784, 2.646], [2.01, 4.888, 0.666], [8.817, 0.06, 5.365], [0.109, 7.348, 5.546], [2.447, 7.355, 4.365], [1.974, 9.759, 8.392], [3.944, 8.722, 7.198], [0.884, 4.468, 3.153], [9.811, 5.007, 9.591], [6.205, 4.377, 2.462], [7.891, 2.824, 3.819], [4.918, 3.641, 7.364], [9.375, 8.484, 8.184], [2.367, 8.411, 0.936], [2.961, 4.395, 5.491], [6.836, 8.455, 6.538], [7.77, 3.261, 8.163], [8.77, 5.171, 4.986], [4.131, 1.502, 7.871], [4.134, 1.077, 5.328], [9.486, 1.119, 7.772], [0.683, 8.837, 3.182], [2.467, 3.761, 8.137], [6.743, 1.157, 6.38], [5.641, 3.613, 5.09], [1.884, 1.795, 6.644], [0.653, 5.028, 6.95], [7.25, 6.82, 2.328], [4.876, 6.487, 5.162], [6.875, 0.482, 8.976], [3.593, 0.16, 2.784], [5.444, 1.946, 3.196], [0.118, 9.6, 0.633], [8.75, 4.641, 2.054], [5.345, 6.158, 7.525], [4.516, 9.129, 9.889], [4.225, 3.384, 0.065], [2.303, 6.859, 8.589], [6.534, 9.386, 1.402], [8.36, 6.113, 7.426], [6.643, 7.847, 9.132], [7.119, 5.333, 0.039], [6.545, 9.264, 4.185], [4.49, 6.181, 0.361], [2.85, 2.499, 3.467], [0.268, 2.88, 5.25], [0.268, 6.964, 1.455], [3.583, 5.177, 2.843], [1.53, 9.605, 5.58]], "Si": [[6.185, 9.318, 9.839], [0.794, 8.465, 1.564], [9.503, 5.948, 6.142], [3.909, 3.005, 8.525], [3.978, 1.398, 3.675], [1.166, 8.266, 4.642], [7.249, 9.753, 5.512], [7.328, 5.345, 1.757], [6.362, 3.202, 3.621]], "Ti": [[1.535, 5.318, 8.858], [0.265, 1.132, 5.955]]}}, "run_times": ["a learned potential's quench at 7 K/ps in LAMMPS, 4 melts to a run, 4 runs (396 to 399 atoms): 5,288 to 5,336 s each on 4 vCPUs (AMD EPYC).", "a learned potential's quench of 6 small cells in LAMMPS (81 atoms): 313 s on 4 vCPUs (AMD EPYC).", "r²SCAN relaxation, 6 runs (78 to 81 atoms): 13 to 60 s each on 16 vCPUs (AMD EPYC, Intel Xeon).", "r²SCAN single point, 6 runs (78 to 81 atoms): 9 to 15 s each on 16 vCPUs (AMD EPYC, Intel Xeon).", "HSE06 single point, 6 runs (78 to 81 atoms): 17 to 36 s each on 16 vCPUs (AMD EPYC)."]}